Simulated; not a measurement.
{"material": "P-3m1 Bi₄GeTe₇(0001) on Fdd2 Sr₃As₄(010)", "family": "junctions of semiconductors and insulators", "design": {"substrate": "Sr3As4", "film": "Bi4GeTe7", "fit": 1}, "method": "Our DFT code. r²SCAN+rVV10 with PAW at 480 eV and a dipole correction, on two stoichiometric slabs that meet at one interface, in vacuum. A metal's slab is about 12 Å thick, and another's about 18 to 22 Å, or less in the densest crystals. The learned potential PET-MAD, with D3, thins the strained film, relaxes each slab's far face, and searches the placings of a few stored endings. It moves a magnetic metal, and some other magnets, only as a whole, and those thin as a usual metal does. For up to three pairs of endings, DFT then relaxes up to 6 Å on each side of the interface, with the rest of the film rigid, and the same atoms of each slab alone. The values are those of the pair with the highest work of separation less the cost of its two cuts, which is the potential's less what the bare slabs gain in DFT. Band edges are the unstrained bulk crystals' in HSE06, plus spin–orbit shifts from r²SCAN in VASP where an element is as heavy as Cu (in a magnet, only with Se, Br, Te or I). They are lined up by the atoms' potentials in each slab's middle, and followed to the interface along any field there. Where a metal's carriers enter r²SCAN's own bands, they are read just behind the relaxed atoms. The crystals were relaxed once beforehand in VASP's r²SCAN+rVV10, and PET-MAD ranked their faces.", "check_against_measurements": {"summary": "The valence offsets were compared with published measurements on 103 pairs, whatever face was measured, and the conduction offsets on 40, many of them derived from measured gaps. They were 0.91 and 0.93 eV off (root mean square). Half of the valence offsets were within 0.38 eV, but 19 missed by over 1 eV, and the worst by 3.9 eV. Sorted afterwards, those with a face that is said to be made neutral by a partly filled plane, or with a warning of a field, did no better than predicting no change, and those with a gap of over 6 eV were about 1.2 eV off. The work and the dipole are unchecked. About a fifth of the library was added after this comparison: most of its magnets, ordered alloys and semimetals, every crystal of over 24 atoms, and those with Pr, Nd or a noble gas.", "properties": {"valence offset": {"bar": "missed, with a mean error in a change of 0.92 eV, against a bar of 0.35 and 1.76 for predicting no change", "least_change_taken_as_resolved": "0.95 eV"}, "conduction offset": {"bar": "missed, with a mean error in a change of 0.70 eV, against a bar of 0.35 and 1.42 for predicting no change", "least_change_taken_as_resolved": "0.95 eV"}}}, "known_limit": "Our DFT code often warns that a k-mesh, which is shifted off Γ, lacks the crystal's symmetry. For 107 bulk crystals with that warning, the HSE06 gaps were within 0.1 eV of VASP's. Its effect on the slabs is untested.", "no_result": "The band edges of bulk Bi₄GeTe₇ couldn't be calculated, so no DFT was run on the interface. The electrons did not reach self-consistency.", "run_times": ["r²SCAN+rVV10 potentials and edges of a bulk crystal in our DFT code, 2 runs (12 to 14 atoms): 7 to 22 s each on 16 vCPUs (AMD EPYC).", "HSE06 band edges of a bulk crystal in our DFT code, 2 runs (12 to 14 atoms): 25 to 29 s each on 16 vCPUs (AMD EPYC).", "structure search with the learned potential PET-MAD and D3 (201 atoms): 297 s on 16 vCPUs (AMD EPYC)."]}